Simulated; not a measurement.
{"formula": "LaMoO4F", "space_group": "C2/m", "property": "orbital make-up of the electronic states", "method": {"name": "r²SCAN, with Löwdin's projections of the states", "program": "our DFT code", "known_error": "In our tests on 61 crystals, our DFT code and VASP agreed within 0.05 eV on a centre and 1 point on a share nine times in ten, but another choice of orbitals often changes a share by 10 to 60% of itself, and typically moves a centre by 0.1 eV, or by 0.3 for an early metal's d and 0.7 for a metal's p."}, "notes": ["Our DFT code projects the states on free atoms' orbitals, made orthogonal by Löwdin's method, and our own script averages over energy, so counts and shares are approximate.", "A shell's centre is the mean energy of the middle 80% of its filled states, over all its element's atoms, and its marks are the means around their 10% and 90% points. Its count includes its share of the bonds, so a formally empty shell has one too.", "What a shell has below the lowest energy that is counted, as in the 2s bands of N, O and F, is left out, so its count can be short.", "Energies are from the valence-band top, and states are counted down to −12 eV. A shell may have gaps between its marks, so its centre is a mean and needn't be a level. Weight in a distant band can pull a mark far out, and the centre too.", "The shares of the highest filled and the lowest empty state are means over any states that are degenerate with them. Those within 0.3 eV can differ, since a flatter band nearby can outweigh that state.", "The rest of the states lies in shells that aren't named, such as most elements' outer s, or in no orbital, as between the atoms. Most metals' empty p shells aren't projected on, so their neighbours' counts and shares take in part of that weight.", "The d shell of La is wide enough to take in part of the neighbours' states, so its weight in the filled states can be too high.", "The f shell of La is empty in the free atom, so its count is mixed in from other states, and its weight in the filled states depends much on the projection.", "r²SCAN puts the empty f levels of La too low, so their share of the lowest empty states can be too high.", "The remaining notes are on the crystal's structure and ground state.", "In a wide-gap oxide of Ti, V, Nb, Ta, Mo or W, the gap in r²SCAN is typically 0 to 15% below the measured edge of absorption, by our tests."], "caution": "The crystal's structure or ground state is in some doubt; see the notes after the results.", "structure": {"cell": {"a": 9.981, "b": 7.666, "c": 7.152, "beta": 107.79}, "sites": [["La", "4i", 0.2054, 0, 0.11], ["Mo", "4i", 0.3502, 0, 0.7251], ["F", "4i", 0.0127, 0, 0.8248], ["O", "4i", 0.268, 0, 0.4719], ["O", "4i", 0.467, 0, 0.2238], ["O", "8j", 0.2036, 0.3195, 0.1574]], "relaxed_in": "r²SCAN", "starting_structure": "a guess, made by putting other elements into a known structure and scaling its cell"}, "values": {"filled_shells": {"La 5d": {"electrons_per_atom": 1.0, "centre_eV": -2.46, "lower_mark_eV": -3.8, "upper_mark_eV": -1.0}, "La 4f": {"electrons_per_atom": 0.2, "centre_eV": -1.53, "lower_mark_eV": -3.1, "upper_mark_eV": -0.5}, "Mo 4d": {"electrons_per_atom": 3.4, "centre_eV": -3.35, "lower_mark_eV": -3.9, "upper_mark_eV": -2.6}, "F 2p": {"electrons_per_atom": 5.5, "centre_eV": -1.76, "lower_mark_eV": -2.5, "upper_mark_eV": -1.0}, "O 2p": {"electrons_per_atom": 4.7, "centre_eV": -1.64, "lower_mark_eV": -3.6, "upper_mark_eV": -0.3}}, "shares_within_0.3_eV_of_the_valence_band_top_percent": {"O 2p": 97, "F 2p": 1, "the rest": 1}, "shares_within_0.3_eV_of_the_conduction_band_bottom_percent": {"Mo 4d": 51, "O 2p": 26, "La 5d": 15, "La 4f": 4, "F 2p": 1, "the rest": 4}, "shares_of_the_highest_filled_state_percent": {"O 2p": 96, "F 2p": 2, "the rest": 1}, "shares_of_the_lowest_empty_state_percent": {"Mo 4d": 50, "O 2p": 22, "La 5d": 21, "La 4f": 3, "F 2p": 1, "the rest": 3}}, "ground_state": {"method": "r²SCAN", "program": "our DFT code", "energy_above_hull_meV_per_atom": 29, "magnetic_order": "none"}, "notes_on_the_results": {"notes": ["The remaining notes are on the crystal's structure and ground state.", "The crystal's relaxation moved far from the starting structure.", "Another structure of this formula, one built by analogy with a form of SmMoO₄F, in space group P2_1/c, lies 19 meV per atom below the crystal."]}, "run_times": {"this_property": ["Our DFT code, r²SCAN single point with density of states (14 atoms, 100 k-points, 800-point k-mesh for the density of states): 23 s on 16 vCPUs (AMD EPYC)."]}}